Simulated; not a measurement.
{"material": "C2/m CoGe(100) on P2/c MgWO₄(110)", "family": "metals on semiconductors and insulators", "design": {"substrate": "MgWO4", "film": "CoGe", "fit": 1}, "method": "One abrupt interface between two stoichiometric slabs in vacuum, at 0 K, with the film strained to the substrate. Indices are on the axes of each space group's standard setting. Each crystal was relaxed beforehand in r²SCAN+rVV10 in VASP. The learned potential PET-MAD ranked its faces and endings, and with D3 chose the arrangement, and but for magnetic metals and some other magnets set the film's thinning and inner displacements and each slab's far face, which DFT holds as they are. r²SCAN+rVV10 in our DFT code (PAW, 480 eV, dipole correction) relaxed up to 6 Å on each side of the interface, and the same atoms of each slab alone, for up to three pairs of endings. The values are those of the pair with the highest work of separation less the cost of its two cuts, which is the potential's less what the bare slabs gain in DFT. Band edges are those of the unstrained bulk crystals in HSE06, plus any spin–orbit shift from r²SCAN in VASP, lined up by the atoms' potentials in each slab's middle, and followed to the interface along any field there.", "check_against_measurements": {"summary": "The barriers were compared with published measurements on 249 pairs, whatever face was measured and with a pair's two barriers related by its measured gap, and were 0.45 eV off for electrons and 0.53 for holes (root mean square), with the largest misses on wide gaps. Their differences between two substrates under one metal beat predicting none, though for electrons only narrowly without the gaps of over 5 eV, but those between two metals on one substrate didn't: they were 0.44 eV off against 0.38, though 70% of those measured at 0.2 eV or more had the right sign. The works were compared with those of 62 pairs, mostly from liquid drops on ceramics or glass and then raised by 28% (the median by which the solid metals' calculated surface energies exceed their liquids' measured surface tensions), and were 0.76 J/m² too high on average, most of all on nitrides, SiC and diamond, and their differences were worse than predicting none (1.04 against 0.54 J/m²). The dipole is unchecked. Where two metals' barriers were calculated to differ by 0.65 eV or more, the measured difference was typically a third of that, so a ranking of metals is the calculation's, and may not hold in real contacts. The 25 electron barriers that were calculated at 0.6 eV or less, with 1.5 eV or more for holes, were 0.5 eV too low on average. About a fifth of the library was added after this comparison: most of its magnets, ordered alloys and semimetals, every crystal of over 24 atoms, and those with Pr, Nd or a noble gas. Eleven electron barriers with those metals, seven of them Cr's, were then 0.77 eV off, or 0.43 without Cr on BN, which was 2.2 eV too low. Three more were stopped unfinished.", "properties": {"electron barrier": {"bar": "missed, with an error in a change of substrate of 0.63 eV, against a bar of 0.40 and 1.31 for predicting no change", "least_change_taken_as_resolved": "0.65 eV"}, "hole barrier": {"bar": "missed, with an error in a change of substrate of 0.80 eV, against a bar of 0.40 and 1.71 for predicting no change", "least_change_taken_as_resolved": "0.8 eV"}}, "failed": {"a barrier's change between two metals on one substrate": "an error of 0.44 eV, against a bar of 0.40 and 0.38 for predicting no change", "work of separation": "an error in a change of 1.04 J/m², against a bar of 0.45 and 0.54 for predicting no change"}}, "known_limit": "Against measurements of liquid metals on crystals with a gap, this method's works of separation did worse than predicting no change. They are those of ideal, clean faces, and can be many times the measured ones, above all on diamond, SiC and nitrides.", "warnings": ["Nothing tests how far the two crystals would react in time, or whether this interface could be grown. Other faces, endings or oxygen contents can give very different values."], "substrate": {"formula": "MgWO4", "space_group": "P2/c", "lattice_lengths_A": [4.658, 5.651, 4.908], "face": "(110)", "cells_in_the_ending": 1, "outer_planes_before_relaxing": "MgWO₂, O₂ at 0.8 Å, O₂ at 2.0 Å, MgWO₂ at 2.7 Å", "on_the_relaxed_bare_face": "each element's outermost atom lies at a depth of 0.0 Å for O, 0.7 Å for Mg and 0.8 Å for W", "hse06_gap_eV": 4.81, "r2scan_rvv10_gap_without_spin_orbit_coupling_eV": 3.78, "spin_orbit_coupling_included": true, "bare_ionisation_energy_eV": 8.39, "bare_electron_affinity_eV": 3.57}, "film": {"formula": "CoGe", "space_group": "C2/m", "lattice_lengths_A": [11.555, 3.704, 4.861], "face": "(100)", "cells_in_the_ending": 1, "outer_planes_before_relaxing": "CoGe, CoGe at 1.4 Å, Ge at 2.8 Å", "on_the_relaxed_bare_face": "each element's outermost atom lies at a depth of 0.0 Å for Ge and 0.4 Å for Co", "note": "The lattice lengths are the unstrained crystal's, and the bare levels the strained film's.", "bare_work_function_eV": 4.75}, "fit": "2 cells of CoGe(100) on 1 of MgWO₄(110), with [001] along [001], in 35.9 Å² and 120 atoms; the film is strained by +1.0% and −1.2% in the plane and +0.3% along its normal", "values": {"electron_barrier_eV": 0.98, "hole_barrier_eV": 3.83, "work_of_separation_J_per_m2": 0.94, "shortest_distance_across_A": 1.92, "interface_dipole_eV": 0.2}, "standard_errors": {}, "definitions": {"electron_barrier_eV": "The substrate's conduction edge less the Fermi level.", "hole_barrier_eV": "The Fermi level less the substrate's valence edge.", "work_of_separation_J_per_m2": "The energy to part the interface into two relaxed slabs, with the film still strained.", "shortest_distance_across_A": "The shortest distance between an atom of the substrate and one of the film.", "interface_dipole_eV": "How far joining raises the film's levels against the substrate's, from where a common vacuum level puts them."}, "search": ["the learned potential PET-MAD, with D3's dispersion, relaxed 64 placings of 4 pairs of endings, and has a work of separation of 1.01 J/m² for this one", "MgWO₄ ends, before relaxing and in one cell of its face, in MgWO₂, O₂ at 0.8 Å, O₂ at 2.0 Å, MgWO₂ at 2.7 Å", "CoGe ends, before relaxing and in one cell of its face, in CoGe, CoGe at 1.4 Å, Ge at 2.8 Å"], "other_endings": ["in the same DFT with MgWO₄ ending in O, O at 1.1 Å, MgWO₂ at 1.8 Å, MgWO₂ at 2.8 Å (the cut goes through a plane of O₂, and leaves it partly filled, with O) and CoGe ending in Ge, Co₂ at 0.8 Å, Ge at 1.6 Å, CoGe at 3.0 Å, which ranks 0.10 J/m² behind: electron barrier 0.56 eV, hole barrier 4.25 eV, dipole −0.61 eV and work of separation 0.96 J/m², with a bare ionisation energy of 9.53 eV for MgWO₄, a bare work function of 4.68 eV for CoGe and Co–O nearest across (its joined cell's furthest atom, of Mg, moved 0.49 Å)", "in the same DFT with CoGe ending in Ge, Co₂ at 0.8 Å, Ge at 1.6 Å, CoGe at 3.0 Å, which ranks 0.21 J/m² behind: electron barrier 0.81 eV, hole barrier 4.00 eV, dipole +0.29 eV and work of separation 0.76 J/m², with a bare work function of 4.68 eV for CoGe and Co–O nearest across (its joined cell's furthest atom, of O, moved 0.38 Å)"], "bonding": "shortest distance across 1.92 Å (Co–O, the film's atom first); contacts within 1.17 times their covalent radii and 0.7 Å of both atoms' shortest: Co–O 5.6 per nm² at 1.92–1.93 Å, Co–W 2.8 per nm² at 2.60 Å", "structure": {"cell_A": [[4.908, 0.0, 0.0], [-0.036, 7.323, 0.0], [0.0, 0.0, 51.84]], "symbols": "O O Mg W O O O O W Mg O O O O Mg W O O O O W Mg O O O O Mg W O O O O W Mg O O O O Mg W O O O O W Mg O O O O Mg W O O O O W Mg O O O O Mg W O O O O W Mg O O Ge Co Co Ge Ge Co Co Ge Ge Co Co Ge Ge Co Co Ge Ge Co Co Ge Ge Co Co Ge Ge Co Co Ge Ge Co Co Ge Ge Co Co Ge Ge Co Co Ge Ge Co Co Ge Ge Co Co Ge", "substrate_atoms": 72, "positions_from_the_learned_potential_A": [[4.14, 1.62, 6.66], [3.62, 5.77, 6.57], [3.89, 3.64, 7.23], [3.62, 0.05, 7.38], [1.95, 0.4, 7.77], [0.7, 4.31, 7.87], [4.42, 7.08, 8.94], [2.92, 3.34, 8.97], [1.34, 4.27, 9.51], [1.28, 0.54, 9.64], [2.04, 5.9, 9.77], [0.42, 2.38, 9.8], [4.67, 4.61, 10.55], [3.01, 1.11, 10.64], [3.74, 6.41, 10.8], [3.78, 2.71, 10.86], [2.24, 3.67, 11.35], [0.56, 0.01, 11.52], [4.51, 2.61, 12.5], [2.83, 6.28, 12.63], [1.28, 7.26, 13.14], [1.3, 3.54, 13.19], [2.05, 1.55, 13.36], [0.38, 5.35, 13.4], [4.67, 0.25, 14.2], [3.0, 4.04, 14.23], [3.75, 2.05, 14.41], [3.73, 5.66, 14.46], [2.18, 6.64, 14.97], [0.54, 2.99, 15.1], [4.47, 5.57, 16.09], [2.83, 1.92, 16.23], [1.28, 2.89, 16.74], [1.26, 6.5, 16.78], [2.02, 4.51, 16.96], [0.38, 0.99, 17.0], [4.64, 3.21, 17.79], [2.96, 7.0, 17.83], [3.72, 5.02, 18.0], [3.73, 1.3, 18.05], [2.18, 2.28, 18.56], [0.51, 5.95, 18.7], [4.47, 1.21, 19.68], [2.8, 4.88, 19.82], [1.24, 5.86, 20.33], [1.26, 2.14, 20.38], [2.02, 0.15, 20.55], [0.34, 3.95, 20.59], [4.6, 6.17, 21.39], [2.96, 2.64, 21.42], [3.72, 0.66, 21.6], [3.7, 4.26, 21.64], [2.15, 5.24, 22.16], [0.51, 1.59, 22.29], [4.44, 4.19, 23.28], [2.78, 0.53, 23.43], [1.23, 1.5, 23.92], [1.23, 5.11, 23.96], [1.98, 3.11, 24.15], [0.3, 6.9, 24.24], [4.59, 1.82, 24.97], [2.9, 5.61, 25.04], [3.71, 3.64, 25.13], [3.64, 7.23, 25.26], [2.11, 0.89, 25.77], [0.5, 4.43, 25.93], [4.27, 7.21, 26.91], [3.03, 3.7, 27.03], [1.4, 4.16, 27.45], [1.16, 0.55, 27.48], [1.56, 5.97, 27.93], [0.82, 2.52, 28.11], [3.19, 5.42, 45.27], [2.0, 7.25, 44.56], [4.41, 7.25, 44.62], [0.73, 5.42, 43.92], [3.23, 7.25, 42.54], [0.77, 7.25, 42.38], [4.18, 5.42, 41.2], [1.72, 5.42, 41.05], [4.22, 7.26, 39.76], [2.98, 5.43, 38.96], [0.53, 5.43, 38.96], [1.73, 7.26, 38.16], [4.23, 5.42, 36.87], [1.77, 5.42, 36.71], [0.25, 7.26, 35.49], [2.7, 7.26, 35.34], [0.29, 5.43, 34.04], [3.95, 7.27, 33.25], [1.48, 7.26, 33.25], [2.73, 5.43, 32.53], [0.31, 7.26, 31.1], [2.69, 7.23, 31.02], [1.21, 5.41, 29.72], [3.71, 5.42, 29.81], [3.21, 1.76, 45.27], [2.02, 3.59, 44.56], [4.43, 3.59, 44.62], [0.75, 1.76, 43.92], [3.25, 3.59, 42.54], [0.78, 3.59, 42.38], [4.2, 1.76, 41.2], [1.74, 1.76, 41.05], [4.24, 3.59, 39.76], [3.0, 1.77, 38.96], [0.55, 1.76, 38.96], [1.75, 3.6, 38.16], [4.25, 1.76, 36.87], [1.79, 1.76, 36.71], [0.27, 3.6, 35.49], [2.71, 3.6, 35.34], [0.31, 1.77, 34.04], [3.96, 3.6, 33.26], [1.5, 3.6, 33.25], [2.72, 1.77, 32.49], [0.32, 3.64, 31.14], [2.73, 3.63, 31.02], [1.18, 1.82, 29.87], [3.62, 1.75, 29.85]], "relaxed_positions_A": [[4.14, 1.62, 6.66], [3.62, 5.77, 6.57], [3.89, 3.64, 7.23], [3.62, 0.05, 7.38], [1.95, 0.4, 7.77], [0.7, 4.31, 7.87], [4.42, 7.08, 8.94], [2.92, 3.34, 8.97], [1.34, 4.27, 9.51], [1.28, 0.54, 9.64], [2.04, 5.9, 9.77], [0.42, 2.38, 9.8], [4.67, 4.61, 10.55], [3.01, 1.11, 10.64], [3.74, 6.41, 10.8], [3.78, 2.71, 10.86], [2.24, 3.67, 11.35], [0.56, 0.01, 11.52], [4.51, 2.61, 12.5], [2.83, 6.28, 12.63], [1.28, 7.26, 13.14], [1.3, 3.54, 13.19], [2.05, 1.55, 13.36], [0.38, 5.35, 13.4], [4.67, 0.25, 14.2], [3.0, 4.04, 14.23], [3.75, 2.05, 14.41], [3.73, 5.66, 14.46], [2.18, 6.64, 14.97], [0.54, 2.99, 15.1], [4.47, 5.57, 16.09], [2.83, 1.92, 16.23], [1.28, 2.89, 16.74], [1.26, 6.5, 16.78], [2.02, 4.51, 16.96], [0.38, 0.99, 17.0], [4.64, 3.21, 17.79], [2.96, 7.0, 17.83], [3.72, 5.02, 18.0], [3.73, 1.3, 18.05], [2.18, 2.28, 18.56], [0.51, 5.95, 18.7], [4.47, 1.21, 19.68], [2.8, 4.88, 19.82], [1.24, 5.86, 20.33], [1.26, 2.14, 20.38], [2.02, 0.15, 20.55], [0.34, 3.95, 20.59], [4.6, 6.17, 21.39], [2.96, 2.64, 21.42], [3.72, 0.66, 21.6], [3.7, 4.26, 21.64], [2.15, 5.24, 22.16], [0.51, 1.59, 22.29], [4.44, 4.18, 23.27], [2.79, 0.51, 23.43], [1.24, 1.48, 23.92], [1.24, 5.09, 23.99], [2.0, 3.09, 24.15], [0.31, 6.89, 24.22], [4.61, 1.8, 24.98], [2.92, 5.6, 25.04], [3.72, 3.62, 25.16], [3.66, 7.22, 25.27], [2.13, 0.88, 25.77], [0.5, 4.42, 25.93], [4.3, 7.19, 26.91], [3.04, 3.65, 27.05], [1.4, 4.13, 27.46], [1.2, 0.52, 27.5], [1.63, 5.93, 27.9], [0.85, 2.46, 28.1], [3.19, 5.48, 45.23], [2.0, 7.31, 44.52], [4.41, 7.31, 44.59], [0.73, 5.48, 43.88], [3.23, 7.31, 42.5], [0.76, 7.31, 42.34], [4.18, 5.48, 41.17], [1.72, 5.48, 41.01], [4.22, 7.31, 39.72], [2.98, 5.48, 38.92], [0.53, 5.48, 38.92], [1.72, 7.31, 38.13], [4.23, 5.48, 36.83], [1.77, 5.48, 36.68], [0.25, 7.31, 35.45], [2.69, 7.31, 35.3], [0.25, 5.48, 33.98], [3.93, 7.33, 33.19], [1.47, 7.3, 33.22], [2.72, 5.49, 32.51], [0.3, 7.28, 31.08], [2.67, 7.29, 30.95], [1.17, 5.43, 29.7], [3.7, 5.47, 29.79], [3.21, 1.82, 45.23], [2.02, 3.65, 44.52], [4.43, 3.65, 44.59], [0.75, 1.82, 43.88], [3.25, 3.65, 42.5], [0.78, 3.65, 42.34], [4.2, 1.82, 41.17], [1.74, 1.82, 41.01], [4.24, 3.65, 39.72], [3.0, 1.82, 38.92], [0.54, 1.82, 38.92], [1.74, 3.65, 38.13], [4.25, 1.81, 36.83], [1.78, 1.82, 36.68], [0.26, 3.65, 35.45], [2.71, 3.65, 35.3], [0.3, 1.82, 33.98], [3.95, 3.64, 33.2], [1.5, 3.66, 33.22], [2.68, 1.82, 32.47], [0.33, 3.71, 31.13], [2.74, 3.69, 30.97], [1.17, 1.86, 29.91], [3.66, 1.81, 29.9]], "largest_force_eV_per_A": 0.075}, "run_times": ["structure search with the learned potential PET-MAD and D3 (120 atoms): 354 s on 16 vCPUs (Intel Xeon).", "r²SCAN+rVV10 potentials and edges of a bulk crystal in our DFT code (12 atoms): 5 s on 16 vCPUs (AMD EPYC).", "HSE06 band edges of a bulk crystal in our DFT code (12 atoms): 13 s on 16 vCPUs (AMD EPYC).", "r²SCAN+rVV10 relaxation of a slab in our DFT code, 7 runs (48 to 120 atoms): 42 to 520 s each on 16 vCPUs (AMD EPYC, Intel Xeon).", "r²SCAN+rVV10 single point of a slab in our DFT code, 7 runs (48 to 120 atoms): 64 to 407 s each on 16 vCPUs (AMD EPYC, Intel Xeon)."]}